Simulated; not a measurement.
{"material": "Pnma PtSi(011) on P6₃/mmc Al₅C₃N(0001)", "family": "metals on semiconductors and insulators", "design": {"substrate": "Al5C3N", "film": "PtSi", "fit": 1}, "method": "One abrupt interface between two stoichiometric slabs in vacuum, at 0 K, with the film strained to the substrate. Indices are on the axes of each space group's standard setting. Each crystal was relaxed beforehand in r²SCAN+rVV10 in VASP. The learned potential PET-MAD ranked its faces and endings, and with D3 chose the arrangement, and but for magnetic metals and some other magnets set the film's thinning and inner displacements and each slab's far face, which DFT holds as they are. r²SCAN+rVV10 in our DFT code (PAW, 480 eV, dipole correction) relaxed up to 6 Å on each side of the interface, and the same atoms of each slab alone, for up to three pairs of endings. The values are those of the pair with the highest work of separation less the cost of its two cuts, which is the potential's less what the bare slabs gain in DFT. Band edges are those of the unstrained bulk crystals in HSE06, plus any spin–orbit shift from r²SCAN in VASP, lined up by the atoms' potentials in each slab's middle, and followed to the interface along any field there.", "check_against_measurements": {"summary": "The barriers were compared with published measurements on 249 pairs, whatever face was measured and with a pair's two barriers related by its measured gap, and were 0.45 eV off for electrons and 0.53 for holes (root mean square), with the largest misses on wide gaps. Their differences between two substrates under one metal beat predicting none, though for electrons only narrowly without the gaps of over 5 eV, but those between two metals on one substrate didn't: they were 0.44 eV off against 0.38, though 70% of those measured at 0.2 eV or more had the right sign. The works were compared with those of 62 pairs, mostly from liquid drops on ceramics or glass and then raised by 28% (the median by which the solid metals' calculated surface energies exceed their liquids' measured surface tensions), and were 0.76 J/m² too high on average, most of all on nitrides, SiC and diamond, and their differences were worse than predicting none (1.04 against 0.54 J/m²). The dipole is unchecked. Where two metals' barriers were calculated to differ by 0.65 eV or more, the measured difference was typically a third of that, so a ranking of metals is the calculation's, and may not hold in real contacts. The 25 electron barriers that were calculated at 0.6 eV or less, with 1.5 eV or more for holes, were 0.5 eV too low on average. About a fifth of the library was added after this comparison: most of its magnets, ordered alloys and semimetals, every crystal of over 24 atoms, and those with Pr, Nd or a noble gas. Eleven electron barriers with those metals, seven of them Cr's, were then 0.77 eV off, or 0.43 without Cr on BN, which was 2.2 eV too low. Three more were stopped unfinished.", "properties": {"electron barrier": {"bar": "missed, with an error in a change of substrate of 0.63 eV, against a bar of 0.40 and 1.31 for predicting no change", "least_change_taken_as_resolved": "0.65 eV"}, "hole barrier": {"bar": "missed, with an error in a change of substrate of 0.80 eV, against a bar of 0.40 and 1.71 for predicting no change", "least_change_taken_as_resolved": "0.8 eV"}}, "failed": {"a barrier's change between two metals on one substrate": "an error of 0.44 eV, against a bar of 0.40 and 0.38 for predicting no change", "work of separation": "an error in a change of 1.04 J/m², against a bar of 0.45 and 0.54 for predicting no change"}}, "known_limit": "Against measurements of liquid metals on crystals with a gap, this method's works of separation did worse than predicting no change. They are those of ideal, clean faces, and can be many times the measured ones, above all on diamond, SiC and nitrides.", "warnings": ["Nothing tests how far the two crystals would react in time, or whether this interface could be grown. Other faces, endings or oxygen contents can give very different values."], "substrate": {"formula": "Al5C3N", "space_group": "P6_3/mmc", "lattice_lengths_A": [3.322, 3.322, 20.757], "face": "(0001)", "cells_in_the_ending": 1, "outer_planes_before_relaxing": "AlC, Al at 2.2 Å", "on_the_relaxed_bare_face": "each element's outermost atom lies at a depth of 0.0 Å for Al, 0.2 Å for C and 8.4 Å for N", "hse06_gap_eV": 2.3, "r2scan_rvv10_gap_without_spin_orbit_coupling_eV": 1.8, "spin_orbit_coupling_included": false, "bare_ionisation_energy_eV": 4.83, "bare_electron_affinity_eV": 2.53}, "film": {"formula": "PtSi", "space_group": "Pnma", "lattice_lengths_A": [5.611, 3.606, 5.932], "face": "(011)", "cells_in_the_ending": 1, "outer_planes_before_relaxing": "Si₂, Pt₂ at 0.9 Å, Pt₂ at 1.2 Å, Si₂ at 2.1 Å", "on_the_relaxed_bare_face": "each element's outermost atom lies at a depth of 0.0 Å for Si and 1.0 Å for Pt", "note": "The lattice lengths are the unstrained crystal's, and the bare levels the strained film's.", "bare_work_function_eV": 5.0}, "fit": "1 cell of PtSi(011) on 4 of Al₅C₃N(0001), with [100] along [1-100], in 38.2 Å² and 104 atoms; the film is strained by +2.6% and −4.3% in the plane and +0.9% along its normal", "values": {"electron_barrier_eV": 0.43, "hole_barrier_eV": 1.87, "work_of_separation_J_per_m2": 1.78, "shortest_distance_across_A": 1.92, "interface_dipole_eV": 2.04}, "standard_errors": {}, "definitions": {"electron_barrier_eV": "The substrate's conduction edge less the Fermi level.", "hole_barrier_eV": "The Fermi level less the substrate's valence edge.", "work_of_separation_J_per_m2": "The energy to part the interface into two relaxed slabs, with the film still strained.", "shortest_distance_across_A": "The shortest distance between an atom of the substrate and one of the film.", "interface_dipole_eV": "How far joining raises the film's levels against the substrate's, from where a common vacuum level puts them."}, "search": ["the learned potential PET-MAD, with D3's dispersion, relaxed 32 placings of 2 pairs of endings, and has a work of separation of 1.92 J/m² for this one", "Al₅C₃N ends, before relaxing and in one cell of its face, in AlC, Al at 2.2 Å", "PtSi ends, before relaxing and in one cell of its face, in Si₂, Pt₂ at 0.9 Å, Pt₂ at 1.2 Å, Si₂ at 2.1 Å"], "other_endings": ["in the same DFT with Al₅C₃N ending in AlN, AlC at 2.1 Å, which ranks 0.64 J/m² behind: electron barrier 0.26 eV, hole barrier 2.04 eV, dipole +1.77 eV and work of separation 1.13 J/m², with a bare ionisation energy of 5.27 eV for Al₅C₃N and Si–N nearest across (its joined cell's furthest atom, of Al, moved 0.64 Å)"], "bonding": "shortest distance across 1.92 Å (Si–C, the film's atom first); contacts within 1.17 times their covalent radii and 0.7 Å of both atoms' shortest: Si–C 5.2 per nm² at 1.92–1.98 Å, Si–Al 10.5 per nm² at 2.46–2.62 Å, Pt–Al 10.5 per nm² at 2.65–3.00 Å", "structure": {"cell_A": [[0.0, 5.754, 0.0], [-6.645, 0.0, 0.0], [0.0, 0.0, 44.8]], "symbols": "Al N Al C Al C Al C Al Al N Al C Al C Al C Al Al N Al C Al C Al C Al Al N Al C Al C Al C Al Al N Al C Al C Al C Al Al N Al C Al C Al C Al Al N Al C Al C Al C Al Al N Al C Al C Al C Al Si Si Pt Pt Pt Pt Si Si Si Si Pt Pt Pt Pt Si Si Si Si Pt Pt Pt Pt Si Si Si Si Pt Pt Pt Pt Si Si", "substrate_atoms": 72, "positions_from_the_learned_potential_A": [[-1.66, 0.96, 6.72], [-3.32, 5.75, 6.58], [-3.32, 5.75, 8.61], [-1.66, 0.96, 8.93], [-1.66, 0.96, 10.85], [-3.32, -0.0, 11.84], [-3.32, 1.92, 12.83], [-3.32, 1.92, 14.74], [-3.32, -0.0, 15.04], [-3.32, 1.92, 17.03], [-3.32, -0.0, 17.03], [-3.32, -0.0, 19.02], [-3.32, 1.92, 19.31], [-3.33, 1.92, 21.22], [-3.33, 5.74, 22.22], [-1.62, 0.95, 23.11], [-1.64, 0.91, 24.99], [-3.34, 0.12, 25.22], [-3.32, 3.83, 6.72], [-4.98, 2.87, 6.58], [-4.98, 2.87, 8.61], [-3.32, 3.83, 8.93], [-3.32, 3.84, 10.85], [-4.98, 2.88, 11.84], [-4.98, 4.8, 12.83], [-4.98, 4.8, 14.74], [-4.98, 2.88, 15.04], [-4.98, 4.8, 17.03], [-4.98, 2.88, 17.03], [-4.98, 2.88, 19.02], [-4.98, 4.8, 19.31], [-4.99, 4.78, 21.21], [-4.99, 2.9, 22.26], [-3.32, 3.85, 23.22], [-3.31, 3.87, 25.21], [-4.91, 2.73, 25.57], [-4.98, 0.96, 6.72], [-6.64, 5.75, 6.58], [-6.64, 5.75, 8.61], [-4.98, 0.96, 8.93], [-4.98, 0.96, 10.85], [0.0, 0.0, 11.84], [-0.0, 1.92, 12.83], [-0.0, 1.92, 14.74], [0.0, 0.0, 15.04], [-0.0, 1.92, 17.03], [0.0, 0.0, 17.03], [0.0, 0.0, 19.02], [-0.0, 1.92, 19.31], [-6.64, 1.96, 21.21], [-6.64, 5.72, 22.19], [-5.04, 0.95, 23.13], [-5.03, 0.92, 25.03], [-0.03, 0.04, 25.59], [-6.64, 3.83, 6.72], [-1.66, 2.87, 6.58], [-1.66, 2.87, 8.61], [-6.64, 3.83, 8.93], [-6.64, 3.84, 10.85], [-1.66, 2.88, 11.84], [-1.66, 4.8, 12.83], [-1.66, 4.8, 14.74], [-1.66, 2.88, 15.04], [-1.66, 4.8, 17.03], [-1.66, 2.88, 17.03], [-1.66, 2.88, 19.02], [-1.66, 4.8, 19.31], [-1.65, 4.77, 21.21], [-1.66, 2.9, 22.25], [-6.64, 3.83, 23.29], [-6.63, 3.77, 25.28], [-1.7, 2.73, 25.51], [-5.06, 1.64, 38.21], [-1.74, 0.74, 38.22], [-6.39, 5.5, 37.42], [-3.06, 2.63, 37.41], [-3.65, 5.56, 37.11], [-0.32, 2.58, 37.11], [-4.99, 3.67, 36.36], [-1.67, 4.46, 36.36], [-3.39, 1.58, 35.29], [-0.07, 0.79, 35.3], [-4.74, 5.5, 34.44], [-1.4, 2.62, 34.43], [-1.95, 5.46, 34.09], [-5.27, 2.66, 34.07], [-3.27, 3.62, 33.19], [-6.6, 4.5, 33.19], [-1.64, 1.63, 32.22], [-4.97, 0.79, 32.25], [-2.98, 5.54, 31.4], [-6.27, 2.63, 31.36], [-0.21, 5.55, 31.02], [-3.5, 2.64, 30.93], [-1.51, 3.73, 30.21], [-4.87, 4.49, 30.19], [-6.63, 1.56, 29.13], [-3.29, 0.76, 29.1], [-1.32, 5.45, 28.25], [-4.7, 2.65, 28.24], [-5.21, 5.54, 28.07], [-1.93, 2.57, 28.15], [-6.62, 3.71, 27.2], [-3.26, 4.29, 27.15]], "relaxed_positions_A": [[-1.66, 0.96, 6.72], [-3.32, 5.75, 6.58], [-3.32, 5.75, 8.61], [-1.66, 0.96, 8.93], [-1.66, 0.96, 10.85], [-3.32, 0.0, 11.84], [-3.32, 1.92, 12.83], [-3.32, 1.92, 14.74], [-3.32, 0.0, 15.04], [-3.32, 1.92, 17.03], [-3.32, 0.0, 17.03], [-3.32, 0.0, 19.02], [-3.32, 1.92, 19.31], [-3.32, 1.93, 21.23], [-3.32, 5.74, 22.19], [-1.62, 0.94, 23.14], [-1.64, 0.89, 25.01], [-3.33, 0.11, 25.31], [-3.32, 3.83, 6.72], [-4.98, 2.87, 6.58], [-4.98, 2.87, 8.61], [-3.32, 3.83, 8.93], [-3.32, 3.84, 10.85], [-4.98, 2.88, 11.84], [-4.98, 4.8, 12.83], [-4.98, 4.8, 14.74], [-4.98, 2.88, 15.04], [-4.98, 4.8, 17.03], [-4.98, 2.88, 17.03], [-4.98, 2.88, 19.02], [-4.98, 4.8, 19.31], [-4.99, 4.78, 21.22], [-4.98, 2.9, 22.25], [-3.32, 3.86, 23.24], [-3.31, 3.85, 25.22], [-4.92, 2.71, 25.58], [-4.98, 0.96, 6.72], [-6.64, 5.75, 6.58], [-6.64, 5.75, 8.61], [-4.98, 0.96, 8.93], [-4.98, 0.96, 10.85], [0.0, 0.0, 11.84], [0.0, 1.92, 12.83], [0.0, 1.92, 14.74], [0.0, 0.0, 15.04], [0.0, 1.92, 17.03], [0.0, 0.0, 17.03], [0.0, 0.0, 19.02], [0.0, 1.92, 19.31], [-6.64, 1.96, 21.22], [-6.64, 5.73, 22.19], [-5.02, 0.94, 23.15], [-5.02, 0.9, 25.03], [-0.01, 0.04, 25.63], [-6.64, 3.83, 6.72], [-1.66, 2.87, 6.58], [-1.66, 2.87, 8.61], [-6.64, 3.83, 8.93], [-6.64, 3.84, 10.85], [-1.66, 2.88, 11.84], [-1.66, 4.8, 12.83], [-1.66, 4.8, 14.74], [-1.66, 2.88, 15.04], [-1.66, 4.8, 17.03], [-1.66, 2.88, 17.03], [-1.66, 2.88, 19.02], [-1.66, 4.8, 19.31], [-1.65, 4.78, 21.22], [-1.65, 2.9, 22.25], [-6.63, 3.84, 23.32], [-6.63, 3.76, 25.3], [-1.69, 2.71, 25.54], [-5.1, 1.63, 38.29], [-1.79, 0.73, 38.3], [-6.43, 5.49, 37.51], [-3.1, 2.62, 37.49], [-3.69, 5.55, 37.2], [-0.37, 2.57, 37.2], [-5.04, 3.66, 36.45], [-1.72, 4.45, 36.45], [-3.44, 1.57, 35.38], [-0.11, 0.78, 35.38], [-4.78, 5.49, 34.52], [-1.45, 2.61, 34.52], [-2.0, 5.45, 34.17], [-5.31, 2.65, 34.16], [-3.31, 3.61, 33.27], [-6.65, 4.49, 33.28], [-1.67, 1.6, 32.3], [-4.99, 0.8, 32.33], [-3.02, 5.52, 31.45], [-6.32, 2.62, 31.42], [-0.22, 5.53, 31.09], [-3.53, 2.62, 31.02], [-1.56, 3.73, 30.25], [-4.89, 4.46, 30.24], [-6.63, 1.55, 29.18], [-3.3, 0.75, 29.16], [-1.33, 5.45, 28.31], [-4.7, 2.62, 28.28], [-5.21, 5.51, 28.11], [-1.92, 2.56, 28.17], [-6.62, 3.7, 27.22], [-3.26, 4.23, 27.16]], "largest_force_eV_per_A": 0.068}, "run_times": ["structure search with the learned potential PET-MAD and D3 (104 atoms): 162 s on 16 vCPUs (Intel Xeon).", "r²SCAN+rVV10 potentials and edges of a bulk crystal in our DFT code (18 atoms): 10 s on 16 vCPUs (AMD EPYC).", "HSE06 band edges of a bulk crystal in our DFT code (18 atoms): 8 s on 16 vCPUs (AMD EPYC).", "r²SCAN+rVV10 relaxation of a slab in our DFT code, 5 runs (32 to 104 atoms): 47 to 338 s each on 16 vCPUs (AMD EPYC, Intel Xeon).", "r²SCAN+rVV10 single point of a slab in our DFT code, 5 runs (32 to 104 atoms): 31 to 176 s each on 16 vCPUs (Intel Xeon)."]}